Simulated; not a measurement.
{"series": "Core-level shifts of the host's atoms around a guest on a site of O next to N on a site of O in Hf₀.₅Zr₀.₅O₂ in hafnia's polar orthorhombic form, with Hf and Zr in alternate (001) planes", "what_changes": "the guest and the charge, and with them at times the shape or the kind of site", "about": "These values are gathered from the members' own records, and the series may have further members that aren't given here. A pair of members is compared in the methods that have both. The methods disagree on it if two put it in opposite orders, each by more than any stated margin, and it's otherwise too close to tell if one is within that margin. Signs are counted likewise. A percentage is null where the mean size is within the margin. Agreement between methods doesn't show that they're right.", "quantities": [{"quantity": "the Zr 3d shift of the defect's own Zr, or else of the one whose bonds it changes most, or if our count of bonds finds none, of the one within 5.5 Å that has the largest initial-state shift, against its own site in the perfect crystal (or, if it's on none, the mean of the sites), in eV", "methods_and_checks": ["Each is a ΔSCF shift in VASP, with a whole core hole, on r²SCAN's structure in a cell of 144 sites, and is positive for a higher binding energy. A small v is a vacancy. This method missed its lab check: r²SCAN's shifts of hosts' atoms were a mean 56% off those measured for the same bonds at surfaces, at interfaces and in films, mostly too large at charged defects and too small at neutral ones, and its shifts of guests were 89% off. That of Si–H in silicon had the wrong sign, and no metal's line was checked."], "members": [{"member": "C_O–N_O(+1)", "note": "The Zr is on or near a site of its own, 2.2 Å from the nearest part of the defect, and has 5 O at 2.04 to 2.28 Å, 1 N at 2.17 Å and 1 C at 2.20 Å. The site of O that holds C is of kind 1 of 4, which has 2 Hf at 2.12 to 2.24 Å and 2 Zr at 2.15 to 2.26 Å in the perfect crystal. The site of O that holds N is of kind 2 of 4, which has 2 Hf at 2.13 to 2.25 Å and 2 Zr at 2.13 to 2.26 Å in the perfect crystal. With the hole the far atoms feel only part of the charge that they do of a hole in the perfect crystal (70% in PBEsol). So some charge may have fallen towards that hole, or another final state may lie close by, and this shift is less sure.", "r²SCAN": -1.16, "HSE06": -1.23, "PBEsol": -1.06}, {"member": "F_O–N_O(+2)", "note": "The Zr is on or near a site of its own, 2.2 Å from the nearest part of the defect, and has 5 O at 2.04 to 2.12 Å, 1 N at 2.17 Å and 1 F at 2.38 Å. The site of O that holds F is of kind 3 of 4, which has 2 Hf at 2.04 to 2.13 Å and 1 Zr at 2.17 Å in the perfect crystal. The site of O that holds N is of kind 4 of 4, which has 2 Zr at 2.04 to 2.16 Å and 1 Hf at 2.13 Å in the perfect crystal.", "r²SCAN": 0.11, "HSE06": 0.11, "PBEsol": 0.12}, {"member": "F_O–N_O(-2)", "note": "The Zr is on or near a site of its own, 2.1 Å from the nearest part of the defect, and has 5 O at 2.11 to 2.29 Å, 1 N at 2.13 Å and 1 F at 2.23 Å. The site of O that holds F is of kind 4 of 4, which has 2 Zr at 2.04 to 2.16 Å and 1 Hf at 2.13 Å in the perfect crystal. The site of O that holds N is of kind 1 of 4, which has 2 Hf at 2.12 to 2.24 Å and 2 Zr at 2.15 to 2.26 Å in the perfect crystal.", "r²SCAN": -1.69, "HSE06": -1.89, "PBEsol": -1.51}], "agreement": {"margin": 0.1, "all methods": {"on_each_member's_sign": {"agree": 3, "disagree": 0}, "on_each_pair's_order": {"agree": 3, "disagree": 0}}, "HSE06 against r²SCAN": {"on_each_member's_sign": {"agree": 3, "disagree": 0}, "on_each_pair's_order": {"agree": 3, "disagree": 0}, "mean_difference": -0.09, "mean_absolute_difference_as_percent_of_the_mean_size": 9.1, "mean_absolute_difference_in_changes_between_members_as_percent_of_their_mean_size": 11.1}, "PBEsol against r²SCAN": {"on_each_member's_sign": {"agree": 3, "disagree": 0}, "on_each_pair's_order": {"agree": 3, "disagree": 0}, "mean_difference": 0.0967, "mean_absolute_difference_as_percent_of_the_mean_size": 9.8, "mean_absolute_difference_in_changes_between_members_as_percent_of_their_mean_size": 9.4}}}, {"quantity": "the Hf 4f shift of the defect's own Hf, or else of the one whose bonds it changes most, or if our count of bonds finds none, of the one within 5.5 Å that has the largest initial-state shift, against its own site in the perfect crystal (or, if it's on none, the mean of the sites), in eV", "methods_and_checks": ["Each is a ΔSCF shift in VASP, with a whole core hole, on r²SCAN's structure in a cell of 144 sites, and is positive for a higher binding energy. A small v is a vacancy. This method missed its lab check: r²SCAN's shifts of hosts' atoms were a mean 56% off those measured for the same bonds at surfaces, at interfaces and in films, mostly too large at charged defects and too small at neutral ones, and its shifts of guests were 89% off. That of Si–H in silicon had the wrong sign, and no metal's line was checked. In our tests on a few gas molecules, this PAW file for Hf, with its frozen core, made Hf 4f shifts from the HfO₂ molecule's line about 0.3 eV (19%) larger than all-electron ΔSCF's in PySCF."], "members": [{"member": "C_O–N_O(+3)", "note": "The Hf is on or near a site of its own, 2.2 Å from the nearest part of the defect, and has 5 O at 2.05 to 2.14 Å, 1 N at 2.22 Å and 1 C at 2.32 Å. The empty site of O is of kind 3 of 4, which has 2 Hf at 2.04 to 2.13 Å and 1 Zr at 2.17 Å in the perfect crystal. The site of O that holds N is of kind 2 of 4, which has 2 Hf at 2.13 to 2.25 Å and 2 Zr at 2.13 to 2.26 Å in the perfect crystal.", "r²SCAN": 0.08, "HSE06": 0.09, "PBEsol": 0.07}, {"member": "C_O–N_O(-1)", "note": "The Hf is on or near a site of its own, 2.1 Å from the nearest part of the defect, and has 5 O at 2.03 to 2.36 Å, 1 N at 2.07 Å and 1 C at 2.31 Å. The site of O that holds N is of kind 1 of 4, which has 2 Hf at 2.12 to 2.24 Å and 2 Zr at 2.15 to 2.26 Å in the perfect crystal. The site of O that holds C is of kind 4 of 4, which has 2 Zr at 2.04 to 2.16 Å and 1 Hf at 2.13 Å in the perfect crystal.", "r²SCAN": -1.2, "HSE06": -1.24, "PBEsol": -1.08}, {"member": "F_O–N_O(0)", "note": "The Hf is on or near a site of its own, 2.2 Å from the nearest part of the defect, and has 5 O at 2.07 to 2.18 Å, 1 N at 2.17 Å and 1 F at 2.26 Å. The site of O that holds F is of kind 4 of 4, which has 2 Zr at 2.04 to 2.16 Å and 1 Hf at 2.13 Å in the perfect crystal. The site of O that holds N is of kind 1 of 4, which has 2 Hf at 2.12 to 2.24 Å and 2 Zr at 2.15 to 2.26 Å in the perfect crystal.", "r²SCAN": -0.17, "HSE06": -0.17, "PBEsol": -0.15}], "agreement": {"margin": 0.1, "all methods": {"on_each_member's_sign": {"agree": 2, "disagree": 0, "too_close_to_tell": 1}, "on_each_pair's_order": {"agree": 3, "disagree": 0}}, "HSE06 against r²SCAN": {"on_each_member's_sign": {"agree": 2, "disagree": 0, "too_close_to_tell": 1}, "on_each_pair's_order": {"agree": 3, "disagree": 0}, "mean_difference": -0.01, "mean_absolute_difference_as_percent_of_the_mean_size": 3.4, "mean_absolute_difference_in_changes_between_members_as_percent_of_their_mean_size": 3.9}, "PBEsol against r²SCAN": {"on_each_member's_sign": {"agree": 2, "disagree": 0, "too_close_to_tell": 1}, "on_each_pair's_order": {"agree": 3, "disagree": 0}, "mean_difference": 0.0433, "mean_absolute_difference_as_percent_of_the_mean_size": 10.3, "mean_absolute_difference_in_changes_between_members_as_percent_of_their_mean_size": 10.2}}}]}